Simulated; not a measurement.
{"reaction": "InCl3 + PH3 → In(PH2)Cl2 + HCl", "what": "Protolysis in the gas: the PH2 of PH3 takes the place of Cl on In, and that leaves with its H.", "about": "One reaction of two uncharged molecules in the gas. The first is a precursor for atomic layer or chemical vapour deposition, a fragment of one or the product of its earlier exchanges, and the other a co-reactant, etchant, by-product or radical that it may meet. Such reactions run where doses overlap, and are only analogues of those on a surface. The reaction was listed by rule, so the same pair may react faster in another way, and its molecules may never have been made. Each is taken as a monomer, though some, such as BH3 and many of Al's, dimerise. Formulas show which atoms are joined, and no multiple bonds.", "method": {"program": "PySCF 2.15.1, in Gaussian basis sets with density fitting. Elements beyond Kr have scalar-relativistic core potentials, and lighter ones no relativity.", "search": "The learned potential OrbMol-v2 searched each molecule's shapes, conformers and spins. It sought the path from random guesses with the bonds half made, and by drawing the free molecules together, and followed each saddle down on both sides. Isomers of one complex are taken to interconvert freely.", "structures": "The lowest few forms of each molecule and the lowest path's saddles were relaxed in ωB97X-D3(BJ), in def2-TZVP with def2-SVP on C and H. So were that path's intermediates, and the reactants' complex and the deepest one where the potential binds them by over 34 kJ/mol, in one whole spin. That functional also gave the harmonic vibrations (by finite differences), the dipoles, the Mayer bond orders and the Hirshfeld charges, whose free atoms are spherical, spin-restricted Hartree–Fock ones.", "energies": "Single points on those structures in def2-TZVPD, with no counterpoise correction. ωB97M-V is the main method, and each molecule has the spin that is lowest in it. Open shells are unrestricted, and so is a singlet saddle, pair's complex or molecule with a partly filled d shell, where ωB97X-D3(BJ) finds that lower. Those states were tested for stability only in that functional, from which the others start. The d⁰ molecules of Cr, Ru and Os were tested too, unless a doubt says otherwise, but are taken as open shells only where all four functionals prefer that by 8 kJ/mol or more, since exact exchange favours it. Other singlet molecules are restricted and untested. r²SCAN has no exact exchange, and usually puts barriers too low. Spin–orbit coupling is left out, but for the levels of free O, OH and halogen atoms, which are from separate first-order PBE0 runs in our DFT code.", "CCSD(T)": "On restricted Hartree–Fock orbitals with a frozen core, in def2-TZVPP, plus MP2's change on going to def2-QZVPP. It isn't extrapolated to a complete basis. Transition metals' outer s and p shells, and the d shells of Ga to Br and In to I, are correlated in these valence bases with no counterpoise correction, which overbinds their saddles and complexes (by up to 26 kJ/mol, or 39%, in a few tests in MP2).", "thermal_terms": "Ideal gases at 1 bar, of rigid rotors with unscaled harmonic vibrations, each in one conformer. The entropy of modes under about 100 cm⁻¹ is damped by Grimme's formula. All the methods share these terms.", "rates": "Transition-state theory from the free reactants over each saddle, with Eckart's tunnelling. That is in series with their meeting, as hard spheres 5 Å across, and with the products' parting, by detailed balance with such a meeting (or for a single product, with its falling apart at kT/h). They're forward rates, in the limit of high pressure, with any complex in a steady state. An error of 10 kJ/mol changes one eightfold at 300 °C. The shared entropies' error can be tenfold too, and isn't in the spread."}, "known_errors": ["Against measurements on small molecules, ωB97M-V missed three of our five marks. Its reaction enthalpies are off by 7 kJ/mol on average (8%) in 27 cases with no transition metal, which passed, and by 20 (24%) in 14 with one, which missed. Its 16 rates of abstraction are off threefold on average, which passed. Its 12 other rates are off twentyfold, and their changes between like cases by 106%, which missed. The worst are its only two of transition metals: Ti(NMe2)4 with NH3 is ten million times too slow, for no known reason, and Fe(CO)4 with H2, which changes spin, 20,000 times too fast. Its 20 activation energies are off by 7 kJ/mol (42%), which missed. In that order CCSD(T), which lacks that Ti case, is off by 6%, 16%, elevenfold, eightfold and 21%. Four more cases have no calculated rate. Nearly all the rates are of silanes and germanes, and none is of Mo, W, Ru, Rh or Ir, nor of an exchange between centres, a silylation, an addition to an oxo or a transfer of O.", "In 47 random cases with a rate, most of them small, a separate search from other random starts gave one over ten times higher in 1 (2%), by 300,000 times, and over ten times lower in 2.", "DFT refines only the potential's lowest saddle for a stage, unless that fails. "], "molecules": {"InCl3": {"spin": "singlet", "reacting_bonds": ["In–Cl 2.28 Å, order 1.06"], "charges_e": ["In +0.67"], "dipole_D": 0.01, "symmetry_number": 6}, "PH3": {"spin": "singlet", "reacting_bonds": ["H–P 1.42 Å, order 0.98"], "dipole_D": 0.72, "symmetry_number": 3}, "In(PH2)Cl2": {"spin": "singlet", "reacting_bonds": ["In–P 2.44 Å, order 1.08"], "charges_e": ["In +0.56"], "dipole_D": 3.06, "symmetry_number": 1}, "HCl": {"spin": "singlet", "reacting_bonds": ["H–Cl 1.28 Å, order 0.99"], "dipole_D": 1.26, "symmetry_number": 1}}, "reaction_enthalpy_at_298_K_kJ_mol": {"ωB97M-V": 37.6, "PW6B95-D3(BJ)": 35.0, "PBE0-D3(BJ)": 30.5, "r²SCAN-D4": 34.8, "CCSD(T)": 36.8, "range": "7.1 kJ/mol, 20% of their mean size", "signs": "agree"}, "of_which_zero_point_kJ_mol": -2.4, "reaction_entropy_at_298_K_J_mol_K": 10.9, "ωB97M-V_reaction_free_energy_at_1_bar_kJ_mol": {"100 °C": 33.7, "200 °C": 32.6, "300 °C": 31.4, "400 °C": 30.1}, "paths": [{"whole_spin": "singlet", "tries": 192, "path": "The lowest found. A lower one may exist.", "stages": [{"saddle_between": "the reactants' complex and the products' complex, by descents in DFT", "imaginary_mode_cm-1": "926i", "enthalpy_over_the_free_reactants_at_298_K_kJ_mol": {"ωB97M-V": 60.0, "PW6B95-D3(BJ)": 53.5, "PBE0-D3(BJ)": 35.2, "r²SCAN-D4": 33.6, "CCSD(T)": 57.3, "range": "26.4 kJ/mol, 55% of their mean size", "signs": "agree"}, "of_which_zero_point_kJ_mol": -3.1, "entropy_at_298_K_J_mol_K": -141.4, "parting": ["In–Cl 2.61 Å, order 0.48", "H–P 1.76 Å, order 0.43"], "forming": ["In–P 2.49 Å, order 0.81", "H–Cl 1.53 Å, order 0.51"], "charge_on_the_first_reactants_atoms_e": -0.16, "structure_Å": "In 0.00 0.00 0.00; Cl -2.10 -0.94 -0.12; Cl 0.85 1.06 -1.86; Cl -0.05 1.76 1.92; P 1.59 -0.84 1.72; H 1.26 -2.13 2.19; H 0.93 0.66 2.34; H 2.89 -1.02 1.23"}], "lowest_complexes_found": [{"what": "the reactants' complex", "enthalpy_over_the_free_reactants_at_298_K_kJ_mol": {"ωB97M-V": -64.5, "PW6B95-D3(BJ)": -62.3, "PBE0-D3(BJ)": -71.0, "r²SCAN-D4": -69.2, "range": "8.7 kJ/mol, 13% of their mean size", "signs": "agree"}, "entropy_at_298_K_J_mol_K": -132.6, "parting": ["In–Cl 2.32 Å, order 0.97", "H–P 1.41 Å, order 0.96"], "forming": ["In–P 2.64 Å, order 0.45", "H–Cl 4.13 Å, order 0.00"], "charge_on_the_first_reactants_atoms_e": -0.34}]}], "rates": {"°C": [100, 200, 300, 400], "log10_rate_constant_cm3_per_molecule_and_s": {"ωB97M-V": [-22.0, -20.1, -18.9, -17.9], "PW6B95-D3(BJ)": [-21.1, -19.4, -18.3, -17.4], "PBE0-D3(BJ)": [-18.5, -17.4, -16.6, -16.0], "r²SCAN-D4": [-18.4, -17.3, -16.5, -15.9], "CCSD(T)": [-21.6, -19.8, -18.6, -17.7], "range": [3.6, 2.8, 2.4, 2.0]}, "ωB97M-V_log10_chance_per_collision": [-12.6, -10.8, -9.6, -8.7], "ωB97M-V_limited_at_300_°C_by": "a saddle", "ωB97M-V_tunnelling_factor_at_the_highest_saddle": [1.8, 1.4, 1.3, 1.2]}, "run_times": ["search over shapes, conformers and spins, with the learned potential OrbMol-v2, 4 runs (2 to 6 atoms): 10 to 18 s each on 4 vCPUs (AMD EPYC, Intel Xeon).", "ωB97X-D3(BJ) relaxations and vibrations, and single points in four functionals, in PySCF, 2 runs (4 to 6 atoms): 74 to 124 s each on 8 vCPUs (AMD EPYC).", "ωB97X-D3(BJ) relaxations and vibrations, and single points in four functionals, in PySCF, 2 runs (2 to 4 atoms): 8 to 21 s each on 4 vCPUs (AMD EPYC).", "search for a reaction's path, with the learned potential OrbMol-v2, 2 runs (8 atoms): 104 to 134 s each on 16 vCPUs (AMD EPYC, Intel Xeon).", "ωB97X-D3(BJ) saddle search and vibrations, and single points in four functionals, in PySCF (8 atoms): 703 s on 8 vCPUs (AMD EPYC).", "ωB97X-D3(BJ) relaxation of a complex, its vibrations, and single points in four functionals, in PySCF (8 atoms): 282 s on 8 vCPUs (AMD EPYC).", "CCSD(T) in a triple-zeta basis, and MP2 in that and a quadruple-zeta one, in PySCF, 3 runs (4 to 8 atoms): 120 to 394 s each on 8 vCPUs (AMD EPYC).", "CCSD(T) in a triple-zeta basis, and MP2 in that and a quadruple-zeta one, in PySCF, 2 runs (2 to 4 atoms): 4 to 7 s each on 4 vCPUs (AMD EPYC)."]}